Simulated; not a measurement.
{"material": "Pnma SrIn₂O₄(001) on Cmcm CaPtO₃(001)", "family": "junctions of semiconductors and insulators", "design": {"substrate": "CaPtO3", "film": "SrIn2O4", "fit": 1}, "method": "One abrupt interface between two stoichiometric slabs in vacuum, at 0 K, with the film strained to the substrate. Indices are on the axes of each space group's standard setting. Each crystal was relaxed beforehand in r²SCAN+rVV10 in VASP. The learned potential PET-MAD ranked its faces and endings, and with D3 chose the arrangement, and but for magnetic metals and some other magnets set the film's thinning and inner displacements and each slab's far face, which DFT holds as they are. r²SCAN+rVV10 in our DFT code (PAW, 480 eV, dipole correction) relaxed up to 6 Å on each side of the interface, and the same atoms of each slab alone, for up to three pairs of endings. The values are those of the pair with the highest work of separation less the cost of its two cuts, which is the potential's less what the bare slabs gain in DFT. A further search with PET-MAD and D3 then tried CaPtO₃(001) with further neutral cuts. Its best pair of endings was relaxed in the same way, with its next if that was within 0.5 J/m², unless the potential put them over 1.5 J/m² behind the first search's best. They're ranked against single points of the first search's leading pair on that build, whose relaxed bare film they use where they share it. In that ranking the cuts' costs are from the bare slabs' DFT energies. Any lead of under 0.4 J/m² then counts as a tie, as does one against a further pair that rests on the cost of a slab whose two faces are unlike. Band edges are those of the unstrained bulk crystals in HSE06, plus any spin–orbit shift, lined up by the atoms' potentials in each slab's middle, and followed to the interface along any field there. The spin–orbit shifts of CaPtO₃ and SrIn₂O₄ are from r²SCAN in VASP.", "check_against_measurements": {"summary": "The valence offsets were compared with published measurements on 103 pairs, whatever face was measured, and the conduction offsets on 40, many of them derived from measured gaps. They were 0.91 and 0.93 eV off (root mean square). Half of the valence offsets were within 0.38 eV, but 19 missed by over 1 eV, and the worst by 3.9 eV. Sorted afterwards, those with a face that is said to be made neutral by a partly filled plane, or with a warning of a field, did no better than predicting no change, and those with a gap of over 6 eV were about 1.2 eV off. The work and the dipole are unchecked. About a fifth of the library was added after this comparison: most of its magnets, ordered alloys and semimetals, every crystal of over 24 atoms, and those with Pr, Nd or a noble gas.", "properties": {"valence offset": {"bar": "missed, with a mean error in a change of 0.92 eV, against a bar of 0.35 and 1.76 for predicting no change", "least_change_taken_as_resolved": "0.95 eV"}, "conduction offset": {"bar": "missed, with a mean error in a change of 0.70 eV, against a bar of 0.35 and 1.42 for predicting no change", "least_change_taken_as_resolved": "0.95 eV"}}}, "known_limit": "Our DFT code often warns that a k-mesh, which is shifted off Γ, lacks the crystal's symmetry. For 107 bulk crystals with that warning, the HSE06 gaps were within 0.1 eV of VASP's. Its effect on the slabs is untested.", "warnings": ["Only those faces of SrIn₂O₄ that have small cells were tried, so it may have one of lower energy.", "Nothing tests how far the two crystals would react in time, or whether this interface could be grown. Other faces, endings or oxygen contents can give very different values."], "caution": "Some of these results are doubtful; see the notes after them.", "substrate": {"formula": "CaPtO3", "space_group": "Cmcm", "lattice_lengths_A": [3.142, 9.849, 7.357], "face": "(001)", "cells_in_the_ending": 2, "outer_planes_before_relaxing": "O₂, Pt₂ at 0.3 Å, O₂ at 0.7 Å, Ca₂O₂ at 2.2 Å", "on_the_relaxed_bare_face": "each element's outermost atom lies at a depth of 0.0 Å for O, 0.4 Å for Pt and 2.0 Å for Ca", "hse06_gap_eV": 3.1, "r2scan_rvv10_gap_without_spin_orbit_coupling_eV": 1.64, "spin_orbit_coupling_included": true, "bare_ionisation_energy_eV": 7.62, "bare_electron_affinity_eV": 4.52}, "film": {"formula": "SrIn2O4", "space_group": "Pnma", "lattice_lengths_A": [9.829, 3.275, 11.516], "face": "(001)", "cells_in_the_ending": 1, "outer_planes_before_relaxing": "O, SrO at 0.7 Å, In₂ at 1.3 Å, O at 1.6 Å", "on_the_relaxed_bare_face": "each element's outermost atom lies at a depth of 0.0 Å for O, 0.7 Å for Sr and 1.0 Å for In", "note": "The lattice lengths are the unstrained crystal's, and the bare levels the strained film's.", "hse06_gap_eV": 3.48, "r2scan_rvv10_gap_without_spin_orbit_coupling_eV": 2.59, "spin_orbit_coupling_included": true, "bare_ionisation_energy_eV": 6.86, "bare_electron_affinity_eV": 3.38}, "fit": "2 cells of SrIn₂O₄(001) on 4 of CaPtO₃(001), with [010] along [100], in 61.9 Å² and 232 atoms; the film is strained by +0.2% and −4.1% in the plane and +1.7% along its normal", "values": {"valence_offset_eV": -1.28, "conduction_offset_eV": -0.89, "work_of_separation_J_per_m2": 3.0, "shortest_distance_across_A": 1.99, "interface_dipole_eV": -2.04, "alignment": "staggered (type II), with the lower conduction edge in SrIn₂O₄ and the higher valence edge in CaPtO₃"}, "standard_errors": {}, "definitions": {"valence_offset_eV": "The film's valence edge less the substrate's.", "conduction_offset_eV": "The film's conduction edge less the substrate's.", "work_of_separation_J_per_m2": "The energy to part the interface into two relaxed slabs, with the film still strained.", "shortest_distance_across_A": "The shortest distance between an atom of the substrate and one of the film.", "interface_dipole_eV": "How far joining raises the film's levels against the substrate's, from where a common vacuum level puts them."}, "search": ["the learned potential PET-MAD, with D3's dispersion, relaxed 32 placings in its first search and 32 more in its further one, and has a work of separation of 3.02 J/m² for the reported placing", "CaPtO₃ ends, before relaxing and in 2 cells of its face, in O₂, Pt₂ at 0.3 Å, O₂ at 0.7 Å, Ca₂O₂ at 2.2 Å", "SrIn₂O₄ ends, before relaxing and in one cell of its face, in O, SrO at 0.7 Å, In₂ at 1.3 Å, O at 1.6 Å"], "other_endings": ["in the same functional, on the earlier build, with CaPtO₃ ending in CaO, O₂ at 1.5 Å, Pt₂ at 1.8 Å, O₂ at 2.2 Å, which ranks 1.96 J/m² behind: valence offset −0.29 eV, conduction offset +0.09 eV, dipole +1.02 eV and work of separation 1.24 J/m², with a bare ionisation energy of 5.58 eV for CaPtO₃ and In–O nearest across (its joined cell's furthest atom, of Ca, moved 1.86 Å; less sure, for states deep in a bare slab's gap and a rearranged joined cell)", "in the potential alone with CaPtO₃ ending in Ca₂O₂, O₂ at 1.5 Å, Pt₂ at 1.8 Å, O₂ at 2.2 Å, from a further search, which ranks 1.17 J/m² behind there; it didn't go on to DFT"], "bonding": "shortest distance across 1.99 Å (O–Pt, the film's atom first); contacts within 1.17 times their covalent radii and 0.7 Å of both atoms' shortest: O–Pt 6.5 per nm² at 1.99–2.09 Å, In–O 3.2 per nm² at 2.21 Å, Sr–O 9.7 per nm² at 2.55–2.67 Å", "structure": {"cell_A": [[-6.284, 0.0, 0.0], [-3.142, -9.849, 0.0], [0.0, 0.0, 57.6]], "symbols": "Ca O Ca O O O Pt Pt O O Ca O Ca O O O Pt Pt O O Ca O Ca O O O Pt Pt O O Ca O Ca O O O Pt Pt O O Ca O Ca O O O Pt Pt O O Ca O Ca O O O Pt Pt O O Ca O Ca O O O Pt Pt O O Ca O Ca O O O Pt Pt O O Ca O Ca O O O Pt Pt O O Ca O Ca O O O Pt Pt O O Ca O Ca O O O Pt Pt O O Ca O Ca O O O Pt Pt O O O O Sr In In O O O O In In Sr O O O O Sr In In O O O O In In Sr O O O O Sr In In O O O O In In Sr O O O O Sr In In O O O O In In Sr O O O O Sr In In O O O O In In Sr O O O O Sr In In O O O O In In Sr O O O O Sr In In O O O O In In Sr O O O O Sr In In O O O O In In Sr O O", "substrate_atoms": 120, "positions_from_the_learned_potential_A": [[-6.28, -2.59, 6.88], [-1.57, -4.09, 6.62], [-3.14, -2.59, 6.88], [-4.71, -4.09, 6.62], [-1.57, -1.19, 8.09], [-4.71, -1.19, 8.09], [-1.57, -4.86, 8.49], [-4.71, -4.86, 8.49], [-6.28, -3.63, 8.92], [-3.14, -3.63, 8.92], [-1.57, -2.44, 10.38], [-6.29, -0.81, 10.33], [-4.71, -2.44, 10.38], [-3.14, -0.81, 10.33], [-6.28, -3.65, 11.83], [-3.14, -3.65, 11.83], [-1.57, -4.92, 12.18], [-4.71, -4.92, 12.18], [-1.57, -1.27, 12.52], [-4.71, -1.27, 12.52], [-6.28, -2.45, 14.02], [-1.57, -4.11, 14.02], [-3.14, -2.45, 14.02], [-4.71, -4.11, 14.02], [-1.57, -1.27, 15.51], [-4.71, -1.27, 15.51], [-1.57, -4.92, 15.85], [-4.71, -4.92, 15.85], [-6.28, -3.65, 16.2], [-3.14, -3.65, 16.2], [-1.57, -2.47, 17.69], [-6.28, -0.82, 17.69], [-4.71, -2.47, 17.69], [-3.14, -0.82, 17.69], [-6.28, -3.65, 19.19], [-3.14, -3.65, 19.19], [-1.57, -4.92, 19.53], [-4.71, -4.92, 19.53], [-1.57, -1.27, 19.88], [-4.71, -1.27, 19.88], [-6.28, -2.45, 21.37], [-1.57, -4.11, 21.37], [-3.14, -2.45, 21.37], [-4.71, -4.11, 21.37], [-1.57, -1.28, 22.9], [-4.71, -1.28, 22.9], [-1.57, -4.93, 23.18], [-4.71, -4.93, 23.18], [-6.29, -3.66, 23.53], [-3.14, -3.66, 23.53], [-1.57, -2.51, 25.14], [-6.29, -0.81, 25.07], [-4.71, -2.51, 25.13], [-3.15, -0.81, 25.07], [-6.28, -3.78, 26.48], [-3.14, -3.78, 26.48], [-7.86, -5.04, 26.79], [-4.71, -5.04, 26.8], [-1.57, -1.22, 27.3], [-4.71, -1.22, 27.3], [-7.85, -7.51, 6.88], [-3.14, -9.01, 6.62], [-4.71, -7.51, 6.88], [-6.28, -9.01, 6.62], [-3.14, -6.11, 8.09], [-6.28, -6.11, 8.09], [-3.14, -9.79, 8.49], [-6.28, -9.79, 8.49], [-7.86, -8.56, 8.92], [-4.71, -8.56, 8.92], [-3.14, -7.36, 10.38], [-7.86, -5.73, 10.33], [-6.29, -7.36, 10.38], [-4.72, -5.73, 10.33], [-7.86, -8.58, 11.83], [-4.71, -8.58, 11.83], [0.0, 0.0, 12.18], [-3.14, 0.0, 12.18], [-3.14, -6.2, 12.52], [-6.28, -6.2, 12.52], [-7.86, -7.38, 14.02], [-3.14, -9.03, 14.02], [-4.71, -7.38, 14.02], [-6.28, -9.03, 14.02], [-3.14, -6.2, 15.51], [-6.28, -6.2, 15.51], [0.0, 0.0, 15.85], [-3.14, 0.0, 15.85], [-7.86, -8.58, 16.2], [-4.71, -8.58, 16.2], [-3.14, -7.4, 17.69], [-7.86, -5.74, 17.69], [-6.28, -7.4, 17.69], [-4.71, -5.74, 17.69], [-7.86, -8.58, 19.19], [-4.71, -8.58, 19.19], [0.0, 0.0, 19.53], [-3.14, 0.0, 19.53], [-3.14, -6.2, 19.88], [-6.28, -6.2, 19.88], [-7.86, -7.38, 21.37], [-3.14, -9.03, 21.37], [-4.71, -7.38, 21.37], [-6.28, -9.03, 21.37], [-3.14, -6.19, 22.84], [-6.29, -6.19, 22.84], [-6.29, -0.01, 23.21], [-3.14, -0.01, 23.21], [-7.86, -8.59, 23.55], [-4.71, -8.59, 23.55], [-3.14, -7.43, 25.02], [-7.86, -5.78, 24.96], [-6.28, -7.43, 25.02], [-4.71, -5.78, 24.96], [-7.85, -8.57, 26.57], [-4.71, -8.57, 26.57], [-3.14, -9.84, 26.9], [-6.28, -9.84, 26.9], [-3.14, -6.3, 27.16], [-6.28, -6.3, 27.16], [-4.71, -0.18, 50.98], [-6.28, -7.06, 50.42], [-1.57, -2.39, 50.25], [-7.85, -5.86, 49.86], [-6.28, -9.14, 49.97], [-6.28, -4.29, 49.77], [-6.28, -1.45, 48.72], [-7.85, -8.75, 48.35], [-7.86, -5.73, 47.74], [-1.57, -0.85, 47.35], [-6.28, -4.28, 47.31], [-6.28, -7.54, 46.83], [-1.57, -2.97, 46.64], [-6.28, -0.29, 46.02], [-6.28, -5.2, 45.31], [-7.86, -7.87, 44.72], [-6.28, -2.59, 44.57], [-6.28, -9.23, 44.06], [-7.86, -5.8, 43.99], [-1.57, -0.87, 43.62], [-1.57, -3.78, 43.01], [-6.28, -6.18, 42.51], [-6.28, -9.09, 41.9], [-6.28, -4.16, 41.53], [-1.57, -0.73, 41.45], [-7.85, -7.37, 40.95], [-6.28, -2.09, 40.79], [-1.57, -4.75, 40.21], [-7.86, -9.68, 39.45], [-6.28, -7.01, 38.87], [-1.57, -2.45, 38.71], [-7.85, -5.65, 38.21], [-6.28, -9.09, 38.13], [-6.28, -4.16, 37.76], [-6.28, -1.26, 37.16], [-7.86, -8.7, 36.65], [-7.86, -5.79, 36.04], [-1.57, -0.87, 35.67], [-6.28, -4.31, 35.6], [-6.28, -7.51, 35.09], [-1.57, -2.95, 34.94], [-6.28, -0.28, 34.35], [-6.28, -5.3, 33.64], [-7.86, -7.89, 33.11], [-6.28, -2.55, 32.76], [-6.28, -9.16, 32.43], [-7.85, -5.89, 32.31], [-1.57, -0.46, 31.66], [-1.57, -3.94, 31.49], [-6.28, -6.43, 30.81], [-6.28, -9.31, 28.92], [-6.28, -4.23, 29.98], [-1.57, -0.96, 29.49], [-7.85, -7.31, 28.9], [-6.29, -2.17, 30.01], [-1.57, -4.74, 28.75], [-1.57, -0.18, 50.98], [-3.14, -7.06, 50.42], [-4.71, -2.39, 50.25], [-4.71, -5.86, 49.86], [-3.14, -9.14, 49.97], [-3.14, -4.29, 49.77], [-3.14, -1.45, 48.72], [-4.71, -8.75, 48.35], [-4.71, -5.73, 47.74], [-4.71, -0.85, 47.35], [-3.14, -4.28, 47.31], [-3.14, -7.54, 46.83], [-4.71, -2.97, 46.64], [-3.14, -0.29, 46.02], [-3.14, -5.2, 45.31], [-4.71, -7.87, 44.72], [-3.14, -2.59, 44.57], [-3.14, -9.23, 44.06], [-4.71, -5.8, 43.99], [-4.71, -0.87, 43.62], [-4.71, -3.78, 43.01], [-3.14, -6.18, 42.51], [-3.14, -9.09, 41.9], [-3.14, -4.16, 41.53], [-4.71, -0.73, 41.45], [-4.71, -7.37, 40.95], [-3.14, -2.09, 40.79], [-4.71, -4.75, 40.21], [-4.71, -9.68, 39.45], [-3.14, -7.01, 38.87], [-4.71, -2.45, 38.71], [-4.71, -5.65, 38.21], [-3.14, -9.09, 38.13], [-3.14, -4.16, 37.76], [-3.14, -1.26, 37.16], [-4.71, -8.7, 36.65], [-4.71, -5.79, 36.04], [-4.71, -0.87, 35.67], [-3.14, -4.31, 35.6], [-3.14, -7.51, 35.09], [-4.71, -2.95, 34.94], [-3.14, -0.28, 34.35], [-3.14, -5.3, 33.64], [-4.71, -7.89, 33.11], [-3.14, -2.55, 32.75], [-3.14, -9.16, 32.43], [-4.71, -5.89, 32.31], [-4.71, -0.46, 31.66], [-4.71, -3.94, 31.49], [-3.14, -6.43, 30.81], [-3.14, -9.31, 28.92], [-3.14, -4.23, 29.98], [-4.71, -0.96, 29.49], [-4.71, -7.31, 28.9], [-3.14, -2.17, 30.01], [-4.71, -4.74, 28.75]], "relaxed_positions_A": [[-6.28, -2.59, 6.88], [-1.57, -4.09, 6.62], [-3.14, -2.59, 6.88], [-4.71, -4.09, 6.62], [-1.57, -1.19, 8.09], [-4.71, -1.19, 8.09], [-1.57, -4.86, 8.49], [-4.71, -4.86, 8.49], [-6.28, -3.63, 8.92], [-3.14, -3.63, 8.92], [-1.57, -2.44, 10.38], [-6.29, -0.81, 10.33], [-4.71, -2.44, 10.38], [-3.14, -0.81, 10.33], [-6.28, -3.65, 11.83], [-3.14, -3.65, 11.83], [-1.57, -4.92, 12.18], [-4.71, -4.92, 12.18], [-1.57, -1.27, 12.52], [-4.71, -1.27, 12.52], [-6.28, -2.45, 14.02], [-1.57, -4.11, 14.02], [-3.14, -2.45, 14.02], [-4.71, -4.11, 14.02], [-1.57, -1.27, 15.51], [-4.71, -1.27, 15.51], [-1.57, -4.92, 15.85], [-4.71, -4.92, 15.85], [-6.28, -3.65, 16.2], [-3.14, -3.65, 16.2], [-1.57, -2.47, 17.69], [-6.28, -0.82, 17.69], [-4.71, -2.47, 17.69], [-3.14, -0.82, 17.69], [-6.28, -3.65, 19.19], [-3.14, -3.65, 19.19], [-1.57, -4.92, 19.53], [-4.71, -4.92, 19.53], [-1.57, -1.27, 19.88], [-4.71, -1.27, 19.88], [-6.28, -2.45, 21.37], [-1.57, -4.11, 21.37], [-3.14, -2.45, 21.37], [-4.71, -4.11, 21.37], [-1.57, -1.28, 22.88], [-4.71, -1.28, 22.88], [-1.57, -4.93, 23.18], [-4.71, -4.93, 23.18], [-6.28, -3.66, 23.55], [-3.14, -3.66, 23.55], [-1.57, -2.52, 25.12], [-6.28, -0.82, 25.07], [-4.71, -2.52, 25.12], [-3.14, -0.82, 25.07], [-6.28, -3.79, 26.49], [-3.14, -3.79, 26.5], [-7.86, -5.05, 26.8], [-4.71, -5.05, 26.8], [-1.57, -1.21, 27.31], [-4.71, -1.21, 27.31], [-7.85, -7.51, 6.88], [-3.14, -9.01, 6.62], [-4.71, -7.51, 6.88], [-6.28, -9.01, 6.62], [-3.14, -6.11, 8.09], [-6.28, -6.11, 8.09], [-3.14, -9.79, 8.49], [-6.28, -9.79, 8.49], [-7.86, -8.56, 8.92], [-4.71, -8.56, 8.92], [-3.14, -7.36, 10.38], [-7.86, -5.73, 10.33], [-6.29, -7.36, 10.38], [-4.72, -5.73, 10.33], [-7.86, -8.58, 11.83], [-4.71, -8.58, 11.83], [0.0, 0.0, 12.18], [-3.14, 0.0, 12.18], [-3.14, -6.2, 12.52], [-6.28, -6.2, 12.52], [-7.86, -7.38, 14.02], [-3.14, -9.03, 14.02], [-4.71, -7.38, 14.02], [-6.28, -9.03, 14.02], [-3.14, -6.2, 15.51], [-6.28, -6.2, 15.51], [0.0, 0.0, 15.85], [-3.14, 0.0, 15.85], [-7.86, -8.58, 16.2], [-4.71, -8.58, 16.2], [-3.14, -7.4, 17.69], [-7.86, -5.74, 17.69], [-6.28, -7.4, 17.69], [-4.71, -5.74, 17.69], [-7.86, -8.58, 19.19], [-4.71, -8.58, 19.19], [0.0, 0.0, 19.53], [-3.14, 0.0, 19.53], [-3.14, -6.2, 19.88], [-6.28, -6.2, 19.88], [-7.86, -7.38, 21.37], [-3.14, -9.03, 21.37], [-4.71, -7.38, 21.37], [-6.28, -9.03, 21.37], [-3.14, -6.19, 22.83], [-6.28, -6.19, 22.83], [-6.28, -0.01, 23.21], [-3.14, -0.01, 23.21], [-7.86, -8.6, 23.56], [-4.71, -8.6, 23.56], [-3.14, -7.43, 25.01], [-7.86, -5.79, 24.97], [-6.28, -7.43, 25.01], [-4.71, -5.79, 24.97], [-7.86, -8.59, 26.56], [-4.71, -8.59, 26.56], [-3.14, -9.84, 26.89], [-6.28, -9.84, 26.89], [-3.14, -6.31, 27.17], [-6.28, -6.31, 27.17], [-4.71, -0.17, 50.98], [-6.28, -7.04, 50.42], [-1.57, -2.38, 50.25], [-7.85, -5.84, 49.86], [-6.28, -9.13, 49.97], [-6.28, -4.28, 49.76], [-6.28, -1.44, 48.71], [-7.85, -8.74, 48.34], [-7.86, -5.72, 47.73], [-1.57, -0.84, 47.35], [-6.28, -4.27, 47.31], [-6.28, -7.53, 46.83], [-1.57, -2.96, 46.64], [-6.28, -0.28, 46.02], [-6.28, -5.19, 45.31], [-7.86, -7.86, 44.72], [-6.28, -2.57, 44.57], [-6.28, -9.22, 44.06], [-7.86, -5.78, 43.99], [-1.57, -0.86, 43.61], [-1.57, -3.76, 43.01], [-6.28, -6.17, 42.5], [-6.28, -9.08, 41.9], [-6.28, -4.15, 41.52], [-1.57, -0.71, 41.45], [-7.85, -7.36, 40.95], [-6.28, -2.08, 40.79], [-1.57, -4.74, 40.2], [-7.86, -9.67, 39.45], [-6.28, -7.0, 38.86], [-1.57, -2.43, 38.71], [-7.85, -5.64, 38.2], [-6.28, -9.07, 38.13], [-6.28, -4.15, 37.76], [-6.28, -1.24, 37.15], [-7.86, -8.69, 36.65], [-7.86, -5.78, 36.04], [-1.57, -0.86, 35.67], [-6.28, -4.29, 35.59], [-6.28, -7.5, 35.09], [-1.57, -2.93, 34.93], [-6.28, -0.27, 34.35], [-6.28, -5.29, 33.64], [-7.86, -7.88, 33.13], [-6.28, -2.54, 32.75], [-6.28, -9.13, 32.42], [-7.86, -5.89, 32.32], [-1.57, -0.45, 31.66], [-1.57, -3.94, 31.5], [-6.28, -6.46, 30.84], [-6.28, -9.31, 28.92], [-6.28, -4.23, 29.98], [-1.57, -0.96, 29.5], [-7.85, -7.31, 28.91], [-6.28, -2.16, 30.02], [-1.57, -4.74, 28.77], [-1.57, -0.17, 50.98], [-3.14, -7.04, 50.42], [-4.71, -2.38, 50.25], [-4.71, -5.84, 49.86], [-3.14, -9.13, 49.97], [-3.14, -4.28, 49.76], [-3.14, -1.44, 48.71], [-4.71, -8.74, 48.34], [-4.71, -5.72, 47.73], [-4.71, -0.84, 47.35], [-3.14, -4.27, 47.31], [-3.14, -7.53, 46.83], [-4.71, -2.96, 46.64], [-3.14, -0.28, 46.02], [-3.14, -5.19, 45.31], [-4.71, -7.86, 44.72], [-3.14, -2.57, 44.57], [-3.14, -9.22, 44.06], [-4.71, -5.78, 43.99], [-4.71, -0.86, 43.61], [-4.71, -3.76, 43.01], [-3.14, -6.17, 42.5], [-3.14, -9.08, 41.9], [-3.14, -4.15, 41.52], [-4.71, -0.71, 41.45], [-4.71, -7.36, 40.95], [-3.14, -2.08, 40.79], [-4.71, -4.74, 40.2], [-4.71, -9.67, 39.45], [-3.14, -7.0, 38.86], [-4.71, -2.43, 38.71], [-4.71, -5.64, 38.2], [-3.14, -9.07, 38.13], [-3.14, -4.15, 37.76], [-3.14, -1.24, 37.15], [-4.71, -8.69, 36.65], [-4.71, -5.78, 36.04], [-4.71, -0.86, 35.67], [-3.14, -4.29, 35.59], [-3.14, -7.5, 35.09], [-4.71, -2.93, 34.93], [-3.14, -0.27, 34.35], [-3.14, -5.29, 33.64], [-4.71, -7.88, 33.13], [-3.14, -2.54, 32.75], [-3.14, -9.13, 32.42], [-4.71, -5.89, 32.32], [-4.71, -0.45, 31.66], [-4.71, -3.94, 31.5], [-3.14, -6.46, 30.84], [-3.14, -9.31, 28.92], [-3.14, -4.23, 29.98], [-4.71, -0.96, 29.5], [-4.71, -7.31, 28.91], [-3.14, -2.16, 30.02], [-4.71, -4.74, 28.77]], "largest_force_eV_per_A": 0.076}, "notes_on_the_results": {"warnings": ["Alone, the slab of CaPtO₃ has states deep in its gap, as a face that isn't fully reconstructed does. Its bare levels, the dipole and the work may therefore be far from a real surface's, and so may the line-up where the crystals hardly bond.", "The joined cell has rearranged, moving an atom of O in SrIn₂O₄ by 1.3 Å, and another search could end elsewhere.", "The comparison with measurements was made on an earlier build than this pair's runs, and wasn't repeated on theirs."]}, "run_times": ["structure search with the learned potential PET-MAD and D3 (232 atoms): 544 s on 16 vCPUs (AMD EPYC).", "r²SCAN+rVV10 potentials and edges of a bulk crystal in our DFT code, 2 runs (10 to 28 atoms): 5 to 10 s each on 16 vCPUs (AMD EPYC).", "HSE06 band edges of a bulk crystal in our DFT code (10 atoms): 6 s on 16 vCPUs (AMD EPYC).", "HSE06 band edges of a bulk crystal in our DFT code (28 atoms): 8 s on 60 vCPUs (AMD EPYC).", "r²SCAN+rVV10 relaxation of a slab in our DFT code, 3 runs (112 to 232 atoms): 94 to 1,597 s each on 16 vCPUs (AMD EPYC).", "r²SCAN+rVV10 single point of a slab in our DFT code, 3 runs (112 to 232 atoms): 40 to 395 s each on 16 vCPUs (AMD EPYC, Intel Xeon).", "structure search with the learned potential PET-MAD and D3 (232 atoms): 444 s on 16 vCPUs (Intel Xeon).", "r²SCAN+rVV10 single point of a slab in our DFT code, 2 runs (232 atoms): 277 to 329 s each on 16 vCPUs (AMD EPYC).", "r²SCAN+rVV10 single point of a slab in our DFT code, 3 runs (112 to 120 atoms): 60 to 126 s each on 8 vCPUs (AMD EPYC).", "potentials and band edges of a bulk crystal in our DFT code, in r²SCAN+rVV10, 2 runs (10 to 28 atoms): 7 to 12 s each on 16 vCPUs (AMD EPYC, Intel Xeon).", "r²SCAN+rVV10 relaxation of a slab in our DFT code (232 atoms): 445 s on 32 vCPUs (AMD EPYC).", "r²SCAN+rVV10 relaxation of a slab in our DFT code (120 atoms): 127 s on 16 vCPUs (AMD EPYC).", "energies of bare slabs, with their faces cut and relaxed, in the learned potential PET-MAD with D3 (120 atoms): 38 s on 4 vCPUs (AMD EPYC).", "HSE06 band edges of CaPtO₃, at listed points and over the zone, in our DFT code (10 atoms): 29 s on 16 vCPUs (Intel Xeon).", "HSE06 band edges of SrIn₂O₄, at listed points and over the zone, in our DFT code (28 atoms): 27 s on 16 vCPUs (AMD EPYC)."]}